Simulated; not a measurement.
{"series": "Clusters of 2 Sn atoms", "what_changes": "the substrate", "about": "These values are gathered from the members' own records, and the series may have further members that aren't given here. A pair of members is compared in the methods that have both. The methods disagree on it if two put it in opposite orders, each by more than any stated margin, and it's otherwise too close to tell if one is within that margin. Signs are counted likewise. A percentage is null where the mean size is within the margin. Agreement between methods doesn't show that they're right.", "quantities": [{"quantity": "binding per atom, against lone adatoms, in eV", "methods_and_checks": ["Slab DFT in our DFT code, on the lowest flat and heaped clusters that a search with learned potentials and DFT found. Each semilocal method relaxed those, and any hybrid's or VASP's values are single points. A positive binding is a gain. One that breaks or much stretches a bond of the slab counts as reacted, and is used only where no other was found, or where most clusters react. A cluster is heaped if an atom sits on top of others, or stands over 1.2 Å above one and clearly further from the slab, so an upright one counts. Any other is called flat, and can be tilted, puckered or even three-dimensional. Either may be a saddle. This method missed our own marks against measurements. In r²SCAN+rVV10, dimers' binding on metals had a median error of 47% (0.09 eV; always guessing the measured median gives 34%), too strong in 6 of 14, with the right sign in 10 of 11 changes over 0.1 eV. Lone atoms' binding, nearly all on metals, had a median error of 26% (0.53 eV; always guessing the measured median gives 15%), too strong in 21 of 26, with the right sign in 48 of 62 changes over 0.1 eV. Whether the flat cluster of six is the lower gave the observed wetting in 50 of 59 pairs, and wrongly said 'wets' in 9 and 'does not wet' in 0, while guessing that metals alone are wetted gets 50. No nitride, silica or passivated face was among these. The search can miss a form's lowest cluster, and the slab, its mesh or a sheet's cell can be too small. A search of twice the effort from another seed, on 25 random pairs whose surface mostly stays intact, ended over 0.1 eV lower for 8 of 129 structures and as much higher for 1 (by at most 1.2 eV, or 11% of that one's binding against free atoms). It found 6 forms that the first hadn't, and missed 3. With a denser mesh (and a metal one layer thicker) or a wider sheet, the binding per atom of 12 clusters of four against free atoms moved by at most 0.09 eV (2%). Heaped less flat moved by at most 0.11 eV (10% of its mean size), but for one case whose new search missed the lowest heap, by 2.0 eV."], "members": [{"member": "4H-SiC(0001), with one H on each top Si atom", "note": "Its own record lists doubts.", "r²SCAN+rVV10": 0.92, "PBEsol": 1.02, "rev-vdW-DF2": 0.99, "HSE06+D3(BJ)": 0.9}, {"member": "Ag(111)", "note": "Its own record lists doubts.", "r²SCAN+rVV10": 0.38, "RPBE": 0.35, "PBEsol": 0.34}, {"member": "Co(0001)", "RPBE": 0.11, "r²SCAN+rVV10": 0.03}, {"member": "Cu(100)", "note": "Its own record lists doubts.", "r²SCAN+rVV10": 0.07, "RPBE": 0.07, "PBEsol": 0.07}, {"member": "Cu(111)", "note": "Its own record lists doubts.", "r²SCAN+rVV10": 0.18, "RPBE": 0.17, "PBEsol": 0.19}, {"member": "Ir(111)", "note": "Its own record lists doubts.", "r²SCAN+rVV10": 0.04, "RPBE": 0.03, "PBEsol": 0.05}, {"member": "Mo(110)", "note": "Its own record lists doubts.", "r²SCAN+rVV10": 0.1, "RPBE": 0.08, "PBEsol": 0.11}, {"member": "Mo(110), with half a layer of O in threefold hollows (2×1)", "note": "Its own record lists doubts.", "r²SCAN+rVV10": 0.0, "RPBE": -0.01, "PBEsol": 0.02}, {"member": "Pt(111)", "note": "Its own record lists doubts.", "r²SCAN+rVV10": -0.11, "RPBE": -0.12, "PBEsol": -0.11}, {"member": "Rh(111)", "note": "Its own record lists doubts.", "PBEsol": 0.06, "r²SCAN+rVV10": 0.05, "RPBE": 0.04}, {"member": "Ru(0001)", "note": "Its own record lists doubts.", "r²SCAN+rVV10": 0.08, "RPBE": 0.07, "PBEsol": 0.09}, {"member": "Ru(0001), with a full layer of H in fcc hollows", "note": "The lone adatom has pushed an H beneath the metal's top layer. So a binding against lone adatoms counts that gain for every one of them, and doesn't say how atoms bind when they meet on the intact surface. Its own record lists doubts.", "r²SCAN+rVV10": 0.05, "RPBE": 0.02, "PBEsol": 0.06}, {"member": "Ru(0001), with a quarter layer of O in hcp hollows (2×2)", "note": "Its own record lists doubts.", "r²SCAN+rVV10": -0.04, "RPBE": -0.1, "PBEsol": -0.01}, {"member": "Si(100)-(2×1), with one H on each dimer atom", "note": "Its flat form's atoms differ in height by 1.5 Å, so that form isn't a level layer. A reacted structure lies 0.7 eV lower in r²SCAN+rVV10. Its own record lists doubts.", "r²SCAN+rVV10": 0.89, "PBEsol": 0.59, "rev-vdW-DF2": 0.82, "HSE06+D3(BJ)": 0.83}, {"member": "Si(111), with one CH₃ on each top Si atom", "note": "A cluster on top may be only metastable, and bindings can't be compared between metals here. Its own record lists doubts.", "r²SCAN+rVV10": 1.02, "PBEsol": 1.13, "rev-vdW-DF2": 1.09, "HSE06+D3(BJ)": 0.99}, {"member": "Si(111), with one H on each top Si atom", "note": "A reacted structure lies 1.0 eV lower in r²SCAN+rVV10. In PBEsol its lone adatom is another, from a wider search. Its own record lists doubts.", "r²SCAN+rVV10": 0.78, "PBEsol": 0.8, "rev-vdW-DF2": 0.89, "HSE06+D3(BJ)": 0.79}, {"member": "Ta(110)", "note": "Its own record lists doubts.", "r²SCAN+rVV10": 0.16, "RPBE": 0.14, "PBEsol": 0.19}, {"member": "Ti(0001)", "note": "Its own record lists doubts.", "PBEsol": 0.09, "r²SCAN+rVV10": 0.12, "RPBE": 0.04}, {"member": "TiN(111), with a full layer of F in the places of the next N", "note": "Its own record lists doubts.", "r²SCAN+rVV10": 1.05, "RPBE": 1.11, "PBEsol": 1.17}, {"member": "TiN(111), with a full layer of NH in the places of the next N", "note": "Its own record lists doubts.", "r²SCAN+rVV10": -0.27, "RPBE": -0.26, "PBEsol": -0.27}, {"member": "TiN(111), with a full layer of O in the places of the next N", "note": "Its own record lists doubts.", "r²SCAN+rVV10": -0.38}, {"member": "W(110)", "note": "Its own record lists doubts.", "r²SCAN+rVV10": 0.12, "RPBE": 0.1, "PBEsol": 0.13}, {"member": "W(110), with half a layer of O in threefold hollows (2×1)", "note": "Its own record lists doubts.", "r²SCAN+rVV10": 0.01, "RPBE": 0.0, "PBEsol": 0.03}, {"member": "a free monolayer of MoS₂, with one top S in 16 missing", "note": "The lone adatom sits in the cell's one vacancy, so a binding against lone adatoms or smaller clusters sets one cluster on one vacancy against parts that each have their own. It's far weaker than the binding of an atom that arrives over the perfect sheet, and a negative value doesn't mean that the atoms repel. Its flat form's atoms differ in height by 1.4 Å, so that form isn't a level layer. Its own record lists doubts.", "r²SCAN+rVV10": -0.33, "PBEsol": -0.2, "rev-vdW-DF2": -0.28, "HSE06+D3(BJ)": -0.41}, {"member": "bare AlN(10-10)", "note": "Its own record lists doubts.", "r²SCAN+rVV10": 0.31, "PBEsol": 0.24, "rev-vdW-DF2": 0.24, "HSE06+D3(BJ)": 0.32}, {"member": "bare C54-TiSi₂(001)", "note": "Its own record lists doubts.", "r²SCAN+rVV10": -0.08, "RPBE": -0.04, "PBEsol": -0.02}, {"member": "bare CoSi₂(111), ending in a Si–Co–Si trilayer", "r²SCAN+rVV10": -0.62, "RPBE": -0.65}, {"member": "bare GaAs(110)", "note": "Its own record lists doubts.", "r²SCAN+rVV10": 0.21, "PBEsol": 0.16, "rev-vdW-DF2": 0.18, "HSE06+D3(BJ)": 0.29}, {"member": "bare GaN(10-10)", "note": "Its own record lists doubts.", "r²SCAN+rVV10": 0.34, "PBEsol": 0.4, "rev-vdW-DF2": 0.27, "HSE06+D3(BJ)": 0.29}, {"member": "bare Ge(100), with buckled dimers (p(2×2))", "note": "Its own record lists doubts.", "r²SCAN+rVV10": 0.34, "rev-vdW-DF2": 0.26, "HSE06+D3(BJ)": 0.27}, {"member": "bare MgO(100)", "note": "Its own record lists doubts.", "r²SCAN+rVV10": 0.83, "PBEsol": 1.03, "rev-vdW-DF2": 0.95, "HSE06+D3(BJ)": 0.87}, {"member": "bare NiAl(110)", "r²SCAN+rVV10": 0.11, "RPBE": 0.11}, {"member": "bare NiSi(010), in the setting Pnma, whose b is the shortest axis", "note": "The surface reacts, and a lower structure may well have been missed.", "r²SCAN+rVV10": -0.09, "RPBE": -0.09}, {"member": "bare RuAl(110)", "note": "Its own record lists doubts.", "PBEsol": -0.07, "r²SCAN+rVV10": -0.06, "RPBE": -0.06}, {"member": "bare RuO₂(110)", "note": "Its own record lists doubts.", "PBEsol": 0.02}, {"member": "bare Si(100), with buckled dimers (p(2×2))", "note": "In rev-vdW-DF2 its lone adatom is another, from a wider search. Its own record lists doubts.", "r²SCAN+rVV10": 0.29, "PBEsol": 0.22, "rev-vdW-DF2": 0.21, "HSE06+D3(BJ)": 0.26}, {"member": "bare TaC(100)", "note": "Its own record lists doubts.", "r²SCAN+rVV10": 0.04, "RPBE": 0.07, "PBEsol": 0.08}, {"member": "bare TiC(100)", "note": "Its own record lists doubts.", "r²SCAN+rVV10": 0.67, "RPBE": 0.59, "PBEsol": 0.63}, {"member": "bare TiN(100)", "note": "Its own record lists doubts.", "r²SCAN+rVV10": 0.2, "RPBE": 0.25, "PBEsol": 0.29}, {"member": "bare TiN(111), ending in Ti", "note": "Its own record lists doubts.", "PBEsol": 0.18, "r²SCAN+rVV10": 0.16, "RPBE": 0.13}, {"member": "bare WC(0001), ending in W", "note": "Its own record lists doubts.", "r²SCAN+rVV10": 0.31, "RPBE": 0.29, "PBEsol": 0.3}, {"member": "bare ZrN(100)", "note": "Its own record lists doubts.", "r²SCAN+rVV10": -0.16, "RPBE": -0.05, "PBEsol": 0.02}, {"member": "bare cubic TaN(100), distorted", "note": "Its own record lists doubts.", "PBEsol": 0.04, "r²SCAN+rVV10": -0.03, "RPBE": 0.03}, {"member": "bare tetragonal W₂N(001), of the β-Mo₂N type", "note": "Its own record lists doubts.", "PBEsol": -0.51, "r²SCAN+rVV10": -0.53, "RPBE": -0.45}, {"member": "bare wurtzite ZnO(10-10)", "note": "Its own record lists doubts.", "r²SCAN+rVV10": 0.52, "PBEsol": 0.46, "HSE06+D3(BJ)": 0.61}, {"member": "bare α-Al₂O₃(0001)", "note": "Its own record lists doubts.", "r²SCAN+rVV10": 0.55, "PBEsol": 0.55, "rev-vdW-DF2": 0.48, "HSE06+D3(BJ)": 0.56}, {"member": "bare β-Mo₂N(001)", "note": "Its own record lists doubts.", "PBEsol": -0.33, "r²SCAN+rVV10": -0.32, "RPBE": -0.26}, {"member": "bare β-Si₃N₄(0001)", "note": "Its own record lists doubts.", "r²SCAN+rVV10": 0.25, "PBEsol": 0.23, "rev-vdW-DF2": 0.15, "HSE06+D3(BJ)": 0.26}, {"member": "bare θ-TaN(0001), ending in Ta", "note": "Its own record lists doubts.", "PBEsol": 0.19, "r²SCAN+rVV10": 0.15, "RPBE": 0.14}, {"member": "graphene", "note": "Its own record lists doubts.", "r²SCAN+rVV10": 1.01, "PBEsol": 1.04, "rev-vdW-DF2": 1.02}, {"member": "hydroxylated α-Al₂O₃(0001), with 15.3 bridging OH per nm²", "note": "Its own record lists doubts.", "r²SCAN+rVV10": 0.7, "PBEsol": 0.93, "rev-vdW-DF2": 0.83, "HSE06+D3(BJ)": 0.74}, {"member": "monolayer 1T-HfS₂", "note": "Its own record lists doubts.", "r²SCAN+rVV10": 0.09, "PBEsol": -0.12, "rev-vdW-DF2": -0.09, "HSE06+D3(BJ)": 0.26}, {"member": "monolayer 1T-PtSe₂", "note": "Its own record lists doubts.", "r²SCAN+rVV10": 0.53, "PBEsol": 0.39, "rev-vdW-DF2": 0.41, "HSE06+D3(BJ)": 0.62}, {"member": "monolayer 1T-SnS₂", "note": "Its own record lists doubts.", "r²SCAN+rVV10": 0.08, "PBEsol": -0.08, "rev-vdW-DF2": -0.11, "HSE06+D3(BJ)": 0.13}, {"member": "monolayer MoSe₂", "note": "Its own record lists doubts.", "r²SCAN+rVV10": 0.79, "PBEsol": 0.95, "rev-vdW-DF2": 0.86, "HSE06+D3(BJ)": 0.82}, {"member": "monolayer MoS₂", "note": "Its own record lists doubts.", "r²SCAN+rVV10": 0.77, "PBEsol": 0.93, "rev-vdW-DF2": 0.83, "HSE06+D3(BJ)": 0.8}, {"member": "monolayer MoTe₂", "note": "In PBEsol its lone adatom is another, from a wider search. Its own record lists doubts.", "r²SCAN+rVV10": 0.79, "PBEsol": 0.9, "rev-vdW-DF2": 0.86, "HSE06+D3(BJ)": 0.81}, {"member": "monolayer WSe₂", "note": "Its own record lists doubts.", "r²SCAN+rVV10": 0.82, "PBEsol": 0.99, "rev-vdW-DF2": 0.9, "HSE06+D3(BJ)": 0.85}, {"member": "monolayer WS₂", "note": "Its own record lists doubts.", "r²SCAN+rVV10": 0.82, "PBEsol": 0.97, "rev-vdW-DF2": 0.88, "HSE06+D3(BJ)": 0.85}, {"member": "monolayer h-BN", "note": "Its own record lists doubts.", "r²SCAN+rVV10": 0.92, "PBEsol": 1.01, "rev-vdW-DF2": 0.99, "HSE06+D3(BJ)": 0.94}, {"member": "α-cristobalite SiO₂(101) with 2.4 OSiMe₃ and 2.4 OH per nm²", "note": "In r²SCAN+rVV10 the lone adatom has sunk into the surface, while 1 of the 2 atoms of the cluster that the energies use lies over 1.5 Å higher. So its bindings against lone adatoms include the cost of bringing those up, and don't say how atoms bind when they meet on top of the surface. Its heaped form reaches 2.5 Å deeper than the flat one, into the surface or a hollow of it, and so isn't a mound on top. Its own record lists doubts.", "r²SCAN+rVV10": 0.88, "PBEsol": 1.02, "rev-vdW-DF2": 0.95, "HSE06+D3(BJ)": 0.85}, {"member": "α-cristobalite SiO₂(101) with 4.9 F per nm²", "note": "Its flat form's atoms differ in height by 1.1 Å, so that form isn't a level layer. Its own record lists doubts.", "r²SCAN+rVV10": 1.13, "PBEsol": 1.3, "rev-vdW-DF2": 1.19, "HSE06+D3(BJ)": 1.1}, {"member": "α-cristobalite SiO₂(101) with 4.9 single silanols per nm²", "note": "Its own record lists doubts.", "r²SCAN+rVV10": 0.82, "PBEsol": 0.9, "rev-vdW-DF2": 0.88, "HSE06+D3(BJ)": 0.85}, {"member": "β-Si₃N₄(10-10) with 4.5 NH₂ and 4.5 NH per nm²", "note": "Its own record lists doubts.", "r²SCAN+rVV10": 0.65, "PBEsol": 0.87, "rev-vdW-DF2": 0.77, "HSE06+D3(BJ)": 0.68}, {"member": "θ-TaN(0001), with a full layer of NH in the places of the next N", "note": "Its own record lists doubts.", "PBEsol": -0.43, "r²SCAN+rVV10": -0.51, "RPBE": -0.42}]}, {"quantity": "heaped less flat, for the whole cluster (positive if flat is lower), in eV", "methods_and_checks": ["Slab DFT in our DFT code, on the lowest flat and heaped clusters that a search with learned potentials and DFT found. Each semilocal method relaxed those, and any hybrid's or VASP's values are single points. A positive binding is a gain. One that breaks or much stretches a bond of the slab counts as reacted, and is used only where no other was found, or where most clusters react. A cluster is heaped if an atom sits on top of others, or stands over 1.2 Å above one and clearly further from the slab, so an upright one counts. Any other is called flat, and can be tilted, puckered or even three-dimensional. Either may be a saddle. This method missed our own marks against measurements. In r²SCAN+rVV10, dimers' binding on metals had a median error of 47% (0.09 eV; always guessing the measured median gives 34%), too strong in 6 of 14, with the right sign in 10 of 11 changes over 0.1 eV. Lone atoms' binding, nearly all on metals, had a median error of 26% (0.53 eV; always guessing the measured median gives 15%), too strong in 21 of 26, with the right sign in 48 of 62 changes over 0.1 eV. Whether the flat cluster of six is the lower gave the observed wetting in 50 of 59 pairs, and wrongly said 'wets' in 9 and 'does not wet' in 0, while guessing that metals alone are wetted gets 50. No nitride, silica or passivated face was among these. The search can miss a form's lowest cluster, and the slab, its mesh or a sheet's cell can be too small. A search of twice the effort from another seed, on 25 random pairs whose surface mostly stays intact, ended over 0.1 eV lower for 8 of 129 structures and as much higher for 1 (by at most 1.2 eV, or 11% of that one's binding against free atoms). It found 6 forms that the first hadn't, and missed 3. With a denser mesh (and a metal one layer thicker) or a wider sheet, the binding per atom of 12 clusters of four against free atoms moved by at most 0.09 eV (2%). Heaped less flat moved by at most 0.11 eV (10% of its mean size), but for one case whose new search missed the lowest heap, by 2.0 eV."], "members": [{"member": "Co(0001)", "RPBE": 2.1, "r²SCAN+rVV10": 2.46}, {"member": "Ru(0001), with a full layer of H in fcc hollows", "note": "Its own record lists doubts.", "r²SCAN+rVV10": 2.54, "RPBE": 2.01, "PBEsol": 2.7}, {"member": "Ru(0001), with a quarter layer of O in hcp hollows (2×2)", "note": "Its own record lists doubts.", "r²SCAN+rVV10": 2.5, "RPBE": 1.98, "PBEsol": 2.59}, {"member": "Si(100)-(2×1), with one H on each dimer atom", "note": "Its flat form's atoms differ in height by 1.5 Å, so that form isn't a level layer. A reacted structure lies 0.7 eV lower in r²SCAN+rVV10. Its own record lists doubts.", "r²SCAN+rVV10": 0.71, "PBEsol": 0.87, "rev-vdW-DF2": 0.7, "HSE06+D3(BJ)": 0.64}, {"member": "Ti(0001)", "note": "Its own record lists doubts.", "PBEsol": 2.72, "r²SCAN+rVV10": 2.54, "RPBE": 2.33}, {"member": "TiN(111), with a full layer of NH in the places of the next N", "note": "Its own record lists doubts.", "r²SCAN+rVV10": 0.58, "RPBE": 0.26, "PBEsol": 0.98}, {"member": "TiN(111), with a full layer of O in the places of the next N", "note": "Its own record lists doubts.", "r²SCAN+rVV10": 1.33, "PBEsol": 1.55}, {"member": "bare GaAs(110)", "note": "Its own record lists doubts.", "r²SCAN+rVV10": 1.36, "PBEsol": 1.46, "rev-vdW-DF2": 1.41, "HSE06+D3(BJ)": 1.55}, {"member": "bare RuO₂(110)", "note": "Its own record lists doubts.", "PBEsol": 3.14}, {"member": "bare θ-TaN(0001), ending in Ta", "note": "Its own record lists doubts.", "PBEsol": 2.99, "r²SCAN+rVV10": 3.03}, {"member": "monolayer 1T-PtSe₂", "note": "Its own record lists doubts.", "r²SCAN+rVV10": 0.86, "PBEsol": 0.92, "rev-vdW-DF2": 0.94, "HSE06+D3(BJ)": 1.04}, {"member": "monolayer 1T-SnS₂", "note": "Its own record lists doubts.", "r²SCAN+rVV10": 1.15, "PBEsol": 1.45, "rev-vdW-DF2": 1.51, "HSE06+D3(BJ)": 1.26}, {"member": "α-cristobalite SiO₂(101) with 2.4 OSiMe₃ and 2.4 OH per nm²", "note": "Its heaped form reaches 2.5 Å deeper than the flat one, into the surface or a hollow of it, and so isn't a mound on top. Its own record lists doubts.", "r²SCAN+rVV10": -0.26, "PBEsol": -0.13, "rev-vdW-DF2": -0.18, "HSE06+D3(BJ)": -0.3}, {"member": "α-cristobalite SiO₂(101) with 4.9 F per nm²", "note": "Its flat form's atoms differ in height by 1.1 Å, so that form isn't a level layer. Its own record lists doubts.", "r²SCAN+rVV10": 0.01, "PBEsol": -0.01, "rev-vdW-DF2": 0.01, "HSE06+D3(BJ)": 0.03}, {"member": "α-cristobalite SiO₂(101) with 4.9 single silanols per nm²", "note": "Its own record lists doubts.", "r²SCAN+rVV10": 0.13, "PBEsol": 0.01, "rev-vdW-DF2": 0.09, "HSE06+D3(BJ)": 0.17}, {"member": "β-Si₃N₄(10-10) with 4.5 NH₂ and 4.5 NH per nm²", "note": "Its own record lists doubts.", "r²SCAN+rVV10": 0.58, "PBEsol": 0.72, "rev-vdW-DF2": 0.71, "HSE06+D3(BJ)": 0.77}, {"member": "θ-TaN(0001), with a full layer of NH in the places of the next N", "note": "Its own record lists doubts.", "PBEsol": 0.66, "r²SCAN+rVV10": 0.5, "RPBE": 0.05}], "agreement": {"margin": 0.05, "PBEsol against r²SCAN+rVV10": {"on_each_member's_sign": {"agree": 13, "disagree": 0, "too_close_to_tell": 2}, "on_each_pair's_order": {"agree": 95, "disagree": 2, "too_close_to_tell": 8}, "mean_difference": 0.128, "mean_absolute_difference_as_percent_of_the_mean_size": 12.6, "mean_absolute_difference_in_changes_between_members_as_percent_of_their_mean_size": 12.3}, "rev-vdW-DF2 against r²SCAN+rVV10": {"on_each_member's_sign": {"agree": 7, "disagree": 0, "too_close_to_tell": 1}, "on_each_pair's_order": {"agree": 26, "disagree": 1, "too_close_to_tell": 1}, "mean_difference": 0.0812, "mean_absolute_difference_as_percent_of_the_mean_size": 14.8, "mean_absolute_difference_in_changes_between_members_as_percent_of_their_mean_size": 19.5}, "HSE06+D3(BJ) against r²SCAN+rVV10": {"on_each_member's_sign": {"agree": 7, "disagree": 0, "too_close_to_tell": 1}, "on_each_pair's_order": {"agree": 27, "disagree": 1}, "mean_difference": 0.0775, "mean_absolute_difference_as_percent_of_the_mean_size": 16.6, "mean_absolute_difference_in_changes_between_members_as_percent_of_their_mean_size": 18.2}, "RPBE against r²SCAN+rVV10": {"on_each_member's_sign": {"agree": 5, "disagree": 0, "too_close_to_tell": 1}, "on_each_pair's_order": {"agree": 10, "disagree": 1, "too_close_to_tell": 4}, "mean_difference": -0.398, "mean_absolute_difference_as_percent_of_the_mean_size": 21.5, "mean_absolute_difference_in_changes_between_members_as_percent_of_their_mean_size": 14.2}}}]}